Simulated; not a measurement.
{"property": "local vibrational modes of a defect", "host": "zinc-blende GaAs", "formula": "GaAs", "defect": "N on a site of As paired with S on a site of As", "symbol": "N_As–S_As", "charge": "+1", "space_group_of_the_host": "F-43m", "series": ["Local modes of N on a site of As paired with another defect, in zinc-blende GaAs", "Local modes of N_As–S_As in zinc-blende GaAs, by charge", "Local modes of N_As–S_As(+1) across hosts"], "method": "Every value is calculated by DFT, and not measured, in the plane-wave PAW program VASP 6.6.1, and is in the meta-GGA r²SCAN unless it's under another method's name. The cell has 64 sites, on the lattice of r²SCAN in our DFT code, with a shifted 2×2×2 k-mesh, a cutoff of 500 eV and the PAW files As_GW, Ga_d_GW, N_GW_new and S_GW. Its charge has a uniform background, and its forces no correction for that. Each run began with a rough one in PBEsol, from neutral atoms, whose mismatch in charge can set off a BRMIX warning there. The form and spin that it starts from were the lowest at this charge in HSE06, in a search of many sites, shapes and spins in our DFT code, on an earlier build, in which this charge is stable for some Fermi levels. That leaves out states whose carrier spreads into the host's bands. Such a search misses a lower form in about 4% of cases. r²SCAN relaxed that start, and moved each light atom (N#1 and S#2) by ±0.02 Å along three axes. The other force constants began as the perfect supercell's in r²SCAN, with guessed springs for new bonds. Those that a local mode needs were then calculated, by further moves along it, until at least 95% of it lay along calculated moves. That analysis is by our own code. To compare methods, r²SCAN, the screened hybrid HSE06 and the GGAs PBEsol and RPBE were each set to relax the defect in a cell of 64 sites with one k-point, and to move it there along the highest of those modes, up to three (only the highest of a degenerate set), allowing for a small change in their shape. All keep that one lattice. Each method's own would change its values. There is no dispersion term, spin–orbit coupling, temperature or zero-point expansion of the lattice.", "lab_check": "For modes of heavier atoms, r²SCAN passed a check against 45 measured lines in semiconductors, with none in an oxide. It found no mode for one. Its harmonic values of the rest were 2.0% off on average and 9% at worst, and its changes between defects in one host were 8% off, with the right sign in 269 of the 270 that were over 3%. HSE06 was about 2% off, and PBEsol and RPBE 3 to 4% too low. Over both H and heavier atoms, 45 isotope shifts were 4.6% off. Most of the measured lines were read in abstracts, reviews and tables, and no mode in a gap of the host's bands was among them.", "known_error": "No larger cell was tried in this host. In silicon, a cell of this size with this k-mesh mostly gave wavenumbers up to 3% lower than one of 216 sites, and another structure for H beside Pt or Ag. Harder PAW files at 950 eV changed 115 defects' modes by 0.5% on average and 7% at most. Moving every atom changed three defects' by at most 0.2%. A mode near a band's edge can count as local in one cell and not in another, and one can be missed if it's weakly localised, above all in a gap, or if it lies mostly on a displaced neighbour. Under 1,000 cm⁻¹ HSE06's values, which come from its forces, are now and then rough. ", "definitions": "A local mode here lies outside the perfect crystal's phonon bands (over 1% above their top, or in a gap and 2.5% clear of them), and has at least 30% of its kinetic energy on the light atoms and their neighbours. The defect's other atoms may have modes of their own, which are given apart, and only where they were calculated and lie over 2% above the bands. The point group is that of the atoms within about 3 Å of the defect, to 0.05 Å. Modes that it makes degenerate are given as one, at their mean, since the cell's shape and its k-points can split them, and can lower the point group too. Wavenumbers are harmonic unless they're called anharmonic, and are for each element's commonest isotope. Whether a mode shows in infrared absorption or Raman scattering isn't calculated. A light atom's force constants and own wavenumbers are with every other atom held, along its three principal axes, and aren't lines of a spectrum. Its quartiles are those of the wavenumbers among which its kinetic energy along that axis is shared once all atoms move. Inside the host's bands these are rough, since they rest mostly on the perfect crystal's force constants, and are no sharp lines. A small v is a vacancy.", "notes": ["A light atom's bond is 0.9% off that of the search, whose cell had 216 sites, so this cell may be too small for it."], "structure_in_r²SCAN": {"shape": "One N lies on a 4-fold site of As, with 4 Ga at 2.05 to 2.11 Å. One S lies on a 4-fold site of As, with 4 Ga at 2.46 to 2.62 Å. Those two atoms are 3.92 Å apart.", "point_group": "Cs", "atoms_Å": {"N#1": "0.000 0.000 0.000", "S#2": "2.770 -2.770 -0.010", "Ga#3": "1.143 -1.144 1.252", "Ga#4": "-1.218 -1.194 -1.202", "Ga#5": "1.193 1.219 -1.202", "Ga#6": "-1.225 1.225 1.207", "Ga#7": "1.402 -4.236 -1.429", "Ga#8": "4.235 -1.401 -1.427", "Ga#9": "4.259 -4.259 1.414"}, "largest_force_left_eV/Å": 0.009}, "electrons_in_r²SCAN": {"net_spin_μB": 0, "least_gap_within_one_spin_at_the_k_point_eV": 1.33, "energies_of_other_net_spins_above_it_unrelaxed_with_64_sites_and_one_k_point_eV": {"2 μB": 1.38}}, "top_of_the_host's_phonon_bands_in_r²SCAN": "285 cm⁻¹, from the force constants of a perfect cell of 216 sites. Those lack the long-range field of the longest longitudinal optical waves, which may lie higher, or in a gap. Without that field a gap among the optical bands can also close, and a mode in it then isn't listed.", "local_modes": [{"r²SCAN_wavenumber_cm⁻¹": 474, "degeneracy": 1, "lies": "66% above the host's phonon bands", "shares_of_its_kinetic_energy": {"N#1": 0.94, "Ga#3": 0.04}, "moves_for_a_longest_of_1": {"N#1": "-0.41 0.42 -0.81", "Ga#3": "0.04 -0.04 0.07"}, "changes_of_bonds_with_those_moves": {"N#1–Ga#3": 1.05, "N#1–Ga#5": -0.5, "N#1–Ga#4": -0.49}, "direction_of_N#1's_move": "18° from a ⟨111⟩ direction", "isotopes_in_r²SCAN": [{"change": "¹⁵N in place of ¹⁴N at N#1", "wavenumber_cm⁻¹": 459, "shift_cm⁻¹": -15.0}], "by_method_with_64_sites_and_one_k_point_cm⁻¹": {"r²SCAN": 469, "HSE06": 475, "PBEsol": 453, "RPBE": 459}, "methods'_range_as_%_of_their_mean": 4.8}, {"r²SCAN_wavenumber_cm⁻¹": 448, "degeneracy": 1, "lies": "57% above the host's phonon bands", "shares_of_its_kinetic_energy": {"N#1": 0.94}, "moves_for_a_longest_of_1": {"N#1": "0.71 0.70 0.00", "Ga#4": "-0.04 -0.04 -0.01", "Ga#5": "-0.04 -0.04 0.01"}, "changes_of_bonds_with_those_moves": {"N#1–Ga#5": -0.87, "N#1–Ga#4": 0.88}, "direction_of_N#1's_move": "0° from a ⟨110⟩ direction", "isotopes_in_r²SCAN": [{"change": "¹⁵N in place of ¹⁴N at N#1", "wavenumber_cm⁻¹": 434, "shift_cm⁻¹": -14.2}], "by_method_with_64_sites_and_one_k_point_cm⁻¹": {"r²SCAN": 454, "HSE06": 463, "PBEsol": 443, "RPBE": 450}, "methods'_range_as_%_of_their_mean": 4.3}, {"r²SCAN_wavenumber_cm⁻¹": 427, "degeneracy": 1, "lies": "50% above the host's phonon bands", "shares_of_its_kinetic_energy": {"N#1": 0.94}, "moves_for_a_longest_of_1": {"N#1": "0.57 -0.57 -0.59", "Ga#6": "-0.03 0.03 0.03"}, "changes_of_bonds_with_those_moves": {"N#1–Ga#3": -0.29, "N#1–Ga#5": -0.36, "N#1–Ga#4": -0.36, "N#1–Ga#6": 1.06}, "direction_of_N#1's_move": "1° from a ⟨111⟩ direction", "isotopes_in_r²SCAN": [{"change": "¹⁵N in place of ¹⁴N at N#1", "wavenumber_cm⁻¹": 413, "shift_cm⁻¹": -13.6}], "by_method_with_64_sites_and_one_k_point_cm⁻¹": {"r²SCAN": 429, "HSE06": 438, "PBEsol": 420, "RPBE": 425}, "methods'_range_as_%_of_their_mean": 4.3}], "light_atoms_in_r²SCAN": [{"atom": "N#1", "neighbours_Å": {"Ga#3": 2.045, "Ga#5": 2.087, "Ga#4": 2.087, "Ga#6": 2.111}, "principal_axes": [{"axis": "0.41 -0.42 0.81", "force_constant_eV/Å²": 10.9, "own_wavenumber_cm⁻¹": 461, "quartiles_cm⁻¹": [470, 470, 470]}, {"axis": "0.71 0.70 0.01", "force_constant_eV/Å²": 9.82, "own_wavenumber_cm⁻¹": 437, "quartiles_cm⁻¹": [450, 450, 450]}, {"axis": "0.57 -0.57 -0.59", "force_constant_eV/Å²": 8.91, "own_wavenumber_cm⁻¹": 416, "quartiles_cm⁻¹": [430, 430, 430]}]}, {"atom": "S#2", "neighbours_Å": {"Ga#8": 2.456, "Ga#7": 2.456, "Ga#9": 2.542, "Ga#3": 2.624}, "principal_axes": [{"axis": "0.71 0.71 -0.02", "force_constant_eV/Å²": 7.1, "own_wavenumber_cm⁻¹": 246, "quartiles_cm⁻¹": [240, 250, 270]}, {"axis": "-0.11 0.08 -0.99", "force_constant_eV/Å²": 6.59, "own_wavenumber_cm⁻¹": 237, "quartiles_cm⁻¹": [230, 250, 260]}, {"axis": "0.70 -0.70 -0.14", "force_constant_eV/Å²": 4.54, "own_wavenumber_cm⁻¹": 197, "quartiles_cm⁻¹": [190, 190, 200]}]}], "bonds_by_method_with_64_sites_and_one_k_point_Å": {"mean from N#1 to Ga#3, Ga#5, Ga#4 and Ga#6": {"r²SCAN": 2.083, "HSE06": 2.076, "PBEsol": 2.073, "RPBE": 2.082}, "mean from S#2 to Ga#8, Ga#7 and Ga#9": {"r²SCAN": 2.479, "HSE06": 2.477, "PBEsol": 2.471, "RPBE": 2.474}}, "host_crystal": {"primitive_cell_Å": ["2.8340 -2.8341 0.0000", "-2.8340 0.0000 -2.8340", "2.8340 2.8341 0.0000"], "supercell_matrices": {"64 sites": [[2, 4, 2], [2, 0, 2], [2, 0, -2]]}}, "run_times": ["r²SCAN relaxation, force constants and local modes, in VASP, in the small cell, on a 2×2×2 k-mesh (64 atoms): 3,720 s on 32 vCPUs (AMD EPYC).", "r²SCAN relaxation and displacements, in VASP, in the small cell (64 atoms): 1,695 s on 16 vCPUs (Intel Xeon).", "HSE06 relaxation and displacements, in VASP, in the small cell (64 atoms): 2,541 s on 32 vCPUs (AMD EPYC).", "PBEsol relaxation and displacements, in VASP, in the small cell (64 atoms): 529 s on 16 vCPUs (AMD EPYC).", "RPBE relaxation and displacements, in VASP, in the small cell (64 atoms): 631 s on 16 vCPUs (Intel Xeon).", "r²SCAN single point at another spin, in VASP, in the small cell (64 atoms): 156 s on 32 vCPUs (AMD EPYC)."]}